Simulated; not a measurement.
{"property": "ideal tensile strength", "host": "InP", "host_structure": "wurtzite", "load": "tension along [2 -1 -1 0]", "series": ["Ideal strengths of wurtzite InP", "The ideal strength of wurtzite crystals in tension along [2 -1 -1 0]"], "definition": "The crystal is stretched along [2 -1 -1 0], which is z, with its atoms and the other five stresses relaxed. The x axis is along [0 0 0 1]. The ideal strength is the first peak of the true stress against the engineering strain, along a path that keeps the cell's periodicity and the symmetry that the load leaves. It is an upper bound for a crystal with no defects, and real ones usually fail far below it.", "method": "r²SCAN, PBEsol and RPBE each relaxed the crystal and followed its own path, in VASP 6.6.1 (a patched build), in a cell of 4 atoms with 1,152 k-points and Gaussian smearing of 0.1 eV. All values are from plane waves to 600 eV and the PAW datasets In_d_GW and P_h. Stresses were corrected for the basis's Pulay stress. An optimiser of ours relaxed whatever the load's symmetry leaves free, until what was left should change the stress by about 1% or 0.02 GPa, though a point, even the peak, can be some 6% high where the crystal is about to give way. The highest point was then nudged, within that symmetry, and relaxed again more tightly. A fall of under 2% or 0.03 GPa isn't counted as a peak. The peak is the highest calculated point, so its strain can be off by half a step, and its stress can be about 2% low. HSE06 is a single point at r²SCAN's peak, on 81 k-points. Its stress is the slope of its energy along that path, with r²SCAN's change to the finer mesh added, so it only estimates its own peak. The runs had no spin, and at the highest stress a start from parallel moments found no lower state. r²SCAN's path was tested near its highest stress, and further back if it was unstable there. The test took the phonons by finite displacements (Phonopy), at the 8 wavevectors of a supercell of 32 atoms with 32 k-points, and long waves in every direction from the elastic constants under that stress. It misses instabilities at other wavevectors, and any that has healed by that strain. Wavevectors are in the conventional cell's reciprocal vectors. Gaps are those on the k-mesh. There is no spin–orbit coupling, zero-point motion or temperature.", "known_errors": "On the cases calculated so far, the main method missed its check against published measurements, most of them taken from abstracts or at second hand: the limit in tension should be at least the strength of the best whiskers, nanowires and sheets, and was 2.4 times that at the median of 31 axes. But it was over 10% below in 5, mostly fcc metals along [1 1 0], whose measurements are themselves doubtful. Over all, the order was right in 84% of the pairs whose measurements differ by over 30%. In a sample of cases, a finer k-mesh with less smearing moved most peaks by under 1%, but several metals' by up to 7%. Where a curve pauses, the mesh can also decide whether that pause counts as the first peak, and so change the value severalfold. Single points in a second code, our DFT code, on the same structures gave most peak stresses within 2%, and all over 1 GPa within 6%. Where PBEsol's peak was estimated in the same way as HSE06's, as a test, it missed that functional's own by 1% at the median, but by over 10% in a few cases.", "peak_stress_GPa": {"r2SCAN": 11.3, "PBEsol": 10.1, "RPBE": 9.8, "HSE06": 12.2}, "agreement": "The methods span 2.4 GPa, or 22% of their mean size.", "strain_at_the_peak_percent": {"r2SCAN": 25.0, "PBEsol": 22.5, "RPBE": 30.0}, "how_the_path_ends": {"r2SCAN, PBEsol and RPBE": "The stress passes through a smooth peak."}, "earlier_instability": "In r²SCAN no tested phonon or long wave is clearly unstable at a strain of 22.5%, where the stress is 98% of its highest.", "peak_stress_over_modulus_under_this_load_r2SCAN": 0.122, "unstrained_crystal": {"space_group": "P6_3mc (186)", "conventional_cell_to_which_the_indices_refer": {"r2SCAN": {"a_ang": 4.168, "c_ang": 6.845, "gamma": 120.0}, "PBEsol": {"a_ang": 4.149, "c_ang": 6.811, "gamma": 120.0}, "RPBE": {"a_ang": 4.248, "c_ang": 6.967, "gamma": 120.0}}, "modulus_under_this_load_from_the_elastic_constants_r2SCAN_GPa": 93, "the_same_from_a_parabola_through_the_path's_first_three_points_r2SCAN_GPa": 93, "structure_r2SCAN": {"cell_ang": [[0.0, 0.0, 4.168], [0.0, -3.61, -2.084], [6.845, 0.0, 0.0]], "atoms_ang": ["In 0.008 -2.407 0.000", "In 3.431 -1.203 2.084", "P 2.572 -2.407 0.000", "P 5.994 -1.203 2.084"]}}, "path_r2SCAN": {"columns": ["strain_percent", "stress_GPa", "energy_meV_per_atom", "volume_change_percent", "strain_along_x_percent", "strain_along_y_percent", "the_In–P_bond_that_stretches_most_ang", "gap_eV"], "rows": ["0.0 | 0.0 | 0.0 | 0.0 | 0.0 | 0.0 | 2.555 | 1.09", "1.0 | 0.91 | 0.7 | 0.5 | -0.2 | -0.4 | 2.562 | 1.04", "2.5 | 2.2 | 4.5 | 1.1 | -0.4 | -0.9 | 2.573 | 0.96", "5.0 | 4.17 | 17.1 | 2.1 | -0.9 | -1.9 | 2.594 | 0.84", "7.5 | 5.89 | 36.7 | 2.9 | -1.3 | -2.9 | 2.616 | 0.73", "10.0 | 7.35 | 62.0 | 3.7 | -1.9 | -4.0 | 2.641 | 0.65", "12.5 | 8.55 | 91.9 | 4.2 | -2.4 | -5.0 | 2.667 | 0.61", "15.0 | 9.49 | 125.1 | 4.6 | -3.0 | -6.2 | 2.694 | 0.61", "17.5 | 10.2 | 160.7 | 4.7 | -3.8 | -7.4 | 2.721 | 0.46", "20.0 | 10.7 | 197.8 | 4.5 | -4.5 | -8.8 | 2.749 | 0.32", "22.5 | 11.1 | 235.7 | 4.2 | -5.2 | -10.2 | 2.777 | 0.17", "25.0 | 11.3 | 273.6 | 3.5 | -6.1 | -11.8 | 2.804 | 0.0", "27.5 | 11.3 | 310.9 | 2.2 | -7.0 | -13.8 | 2.827 | 0.0", "28.1 | 10.9 | 319.7 | 0.7 | -7.3 | -15.3 | 2.822 | 0.0"]}, "tests_of_stability_r2SCAN": {"columns": ["strain_percent", "lowest_phonon", "stiffness_of_the_softest_long_wave_GPa"], "rows": ["22.5 | 1.04 THz at q = (0.5, 0, 0) | 6.8"]}, "path_PBEsol_strain_percent_and_stress_GPa": "0.0 0.0; 1.0 0.86; 2.5 2.09; 5.0 3.94; 7.5 5.59; 10.0 6.96; 12.5 8.07; 15.0 8.93; 17.5 9.55; 20.0 9.97; 22.5 10.1; 23.8 10.0", "path_RPBE_strain_percent_and_stress_GPa": "0.0 -0.01; 1.0 0.79; 2.5 1.92; 5.0 3.61; 7.5 5.1; 10.0 6.31; 12.5 7.29; 15.0 8.09; 17.5 8.68; 20.0 9.12; 22.5 9.43; 25.0 9.65; 27.5 9.76; 30.0 9.8; 31.2 9.78", "at_the_highest_stress_r2SCAN": {"space_group": "Cmc2_1 (36)", "stresses_xx_yy_zz_yz_xz_xy_GPa_tension_positive": [0.0, 0.0, 11.3, 0.0, 0.0, 0.0], "bonds_in_the_cell_with_their_lengths_unstrained_and_here_ang": ["4 In–P: 2.56 to 2.80", "4 In–P: 2.56 to 2.55"], "structure": {"cell_ang": [[0.0, 0.0, 5.21], [0.0, -3.184, -2.605], [6.428, 0.0, 0.0]], "atoms_ang": ["In -0.032 -2.240 0.000", "In 3.182 -0.944 2.605", "P 2.455 -1.683 0.000", "P 5.669 -1.501 2.605"]}}, "gaps_there_on_HSE06's_mesh_eV": {"HSE06": 0.62, "r2SCAN": 0.36}, "run_times": ["r²SCAN relaxation of the crystal, in VASP (4 atoms): 426 s on 16 vCPUs (Intel Xeon).", "r²SCAN relaxations along the path, in VASP, 3 runs (4 atoms): 1,235 to 1,305 s each on 16 vCPUs (AMD EPYC).", "r²SCAN single point at the peak, and a trial of moments, in VASP (4 atoms): 308 s on 16 vCPUs (AMD EPYC).", "HSE06 single point at the peak, in VASP (4 atoms): 605 s on 32 vCPUs (Intel Xeon).", "r²SCAN single point at the peak, in VASP (4 atoms): 33 s on 16 vCPUs (AMD EPYC).", "r²SCAN phonons and stiffness of the unstrained crystal, in VASP (32 atoms): 4,390 s on 32 vCPUs (AMD EPYC).", "r²SCAN phonons and stiffness of the strained crystal, in VASP (32 atoms): 4,858 s on 32 vCPUs (AMD EPYC).", "PBEsol relaxation of the crystal, in VASP (4 atoms): 66 s on 16 vCPUs (Intel Xeon).", "PBEsol relaxations along the path, in VASP (4 atoms): 1,099 s on 16 vCPUs (Intel Xeon).", "RPBE relaxation of the crystal, in VASP (4 atoms): 83 s on 16 vCPUs (AMD EPYC).", "RPBE relaxations along the path, in VASP (4 atoms): 1,249 s on 16 vCPUs (AMD EPYC)."]}